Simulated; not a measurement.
{"formula": "Ba2HoO3Cl", "space_group": "P4/nmm", "property": "band gap", "method": {"name": "HSE06, without phonons or spin–orbit coupling", "program": "our DFT code", "known_error": "In our tests on crystals other than halides to which it gave 4 to 6 eV, HSE06 missed 14 measured band gaps by 0.4 eV on average, nearly always too narrow, and 28 edges of absorption by as much, either way."}, "notes": ["Real 4f levels can lie within the gap, and absorb light below it.", "The remaining notes are on the crystal's structure and ground state.", "Ho is calculated as trivalent, with its 4f electrons held in the core, so their moment and levels are left out. Its PAW file is pslibrary's, regenerated with an added f projector that was set by agreement with VASP."], "structure": {"origin_choice": 2, "cell": {"a": 4.379, "c": 14.833}, "sites": [["Ba", "2c", 0.25, 0.25, 0.0951], ["Ba", "2c", 0.25, 0.25, 0.3525], ["Ho", "2c", 0.25, 0.25, 0.7823], ["O", "2c", 0.25, 0.25, 0.9258], ["O", "4f", 0.75, 0.25, 0.2407], ["Cl", "2c", 0.25, 0.25, 0.5761]], "relaxed_in": "r²SCAN", "starting_structure": "a guess, made by putting other elements into another crystal's structure, and relaxing or resizing it with learned potentials"}, "values": {"band_gap_eV": 4.89, "gap_type": "direct", "valence_top_at": "Γ", "conduction_bottom_at": "Γ", "least_direct_gap_eV": 4.89}, "ground_state": {"method": "r²SCAN", "program": "our DFT code", "energy_above_hull_meV_per_atom": 0, "band_gap_eV": 3.85, "magnetic_order_without_4f_moments": "none"}, "run_times": {"this_property": ["Our DFT code, HSE06 single point with band energies (14 atoms, 18 k-points, bands at 5 k-points): 95 s on 16 vCPUs (Intel Xeon)."]}}